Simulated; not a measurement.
{"formula": "RhIrP6", "space_group": "C2/m", "property": "plasma frequency and Fermi velocity", "method": {"name": "r²SCAN", "program": "The DFT code and BoltzTraP2 26.3.1", "known_error": "In our tests on 28 metals, its plasma frequencies missed the measured ones by 13% in the median and were mostly too high, most of all in the magnets Fe and FeSn, at 1.7 and 2.6 times the measured."}, "caution": "Some of these results are doubtful; see the notes after them.", "values": {"plasma_frequency_eV": null, "rms_fermi_velocity_1e5_m_per_s": null, "resistivity_times_mean_free_path_1e-16_ohm_m2": null}, "structure": {"cell": {"a": 11.368, "b": 8.035, "c": 8.036, "beta": 135.02}, "sites": [["Rh", "4e", 0.25, 0.25, 0], ["Ir", "4f", 0.25, 0.25, 0.5], ["P", "4i", 0.1398, 0, 0.9948], ["P", "4i", 0.139, 0, 0.2846], ["P", "8j", 0.0002, 0.3546, 0.6396], ["P", "8j", 0.1453, 0.3606, 0.1449]], "relaxed_in": "r²SCAN", "starting_structure": "a guess, made by putting other elements into another crystal's structure, and relaxing or resizing it with learned potentials"}, "ground_state": {"method": "r²SCAN", "program": "dft", "energy_above_hull_meV_per_atom": 0, "magnetic_order": "none"}, "notes_on_the_results": {"notes": ["BoltzTraP2 interpolated the bands from 554 irreducible k-points. The sums over the Fermi surface are at 300 K, without spin–orbit coupling. The plasma frequency is Drude's, unscreened. All electrons are taken to have one mean free path λ, which isn't calculated. Correlations that make electrons heavier are left out. The figures below failed a check, so they are only a guide, and aren't given as values.", "The plasma frequency is 0.43 eV at 10° from a, 0.40 along b and 0.38 at 10° from the normal to the ab plane, with a root mean square of 0.40. The root-mean-square velocity is 2.88 × 10⁵ m/s. On their own k-mesh, these sums have 0.012 states per eV and atom at the Fermi level.", "The resistivity times λ is 965 × 10⁻¹⁶ Ω m² at 19° from a, 1200 along b and 1300 at 19° from the normal to the ab plane, with a harmonic mean of 1100. A product of over 999 isn't given as a value, since it is only rough, and the k-mesh's noise can make it far too low.", "With under 0.02 states per eV and atom at the Fermi level the sums are unsure, since the k-meshes may miss or misjudge such small pockets of carriers.", "The remaining notes are on the crystal's structure and ground state.", "The ground state's bands, in r²SCAN, touch or overlap only slightly, and that functional can close a real gap."]}, "run_times": {"this_property": ["r²SCAN single point with band energies, 5 runs (16 atoms, 192 k-points): from 15 s (bands at 78 k-points) to 42 s (bands at 554 k-points) on 16 vCPUs (AMD EPYC), summing to 2.0 min.", "BoltzTraP2, band interpolation and Boltzmann transport, 3 runs (16 atoms, 4 bands): from 3 s (78 irreducible k-points) to 4 s (554 irreducible k-points) on 4 vCPUs (AMD EPYC), summing to 10 s.", "Together these used 33 vCPU-minutes."]}}